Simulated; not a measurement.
{"series": "N replaced by 3 Cl (1/2 for each (1×1) cell), on bare (10-10) faces of the class: nitride", "what_changes": "the material, and with it the slab's cell and thickness", "about": "These values are gathered from the members' own records, and the series may have further members that aren't given here. A pair of members is compared in the methods that have both. The methods disagree on it if two put it in opposite orders, each by more than any stated margin, and it's otherwise too close to tell if one is within that margin. Signs are counted likewise. A percentage is null where the mean size is within the margin. Agreement between methods doesn't show that they're right.", "quantities": [{"quantity": "the mean energy of N(surface) + 3 HCl(g) → 3 Cl(surface) + NH₃(g), in eV", "methods_and_checks": ["r²SCAN+rVV10, on the lowest structures that a search on learned potentials and DFT's relaxations found. A mean or a change counts from the starting surface. RPBE, rev-vdW-DF2 and HSE06 are single points on the r²SCAN+rVV10 structures and lattice, and of those only rev-vdW-DF2 has dispersion. The cell keeps the untreated lattice, so a modified layer can be strained. Energies have no zero-point, thermal or spin–orbit terms, and none is a barrier. These values haven't been checked against measurements."], "members": [{"member": "bare AlN(10-10), at 3.2 per nm²", "note": "Back bonds broken in the cell, besides those of the atoms that were exchanged: 0. Added atoms that lie beneath a neighbour: 0. Atoms other than H, N, O, S and halogens that lie over 1.2 Å from the starting places that they best match: 1 Al (up to 1.3 Å). New bonds among the surface's own atoms: 3 Al–N.", "r²SCAN+rVV10": -4.35, "RPBE": -3.05, "rev-vdW-DF2": -3.98, "HSE06": -3.76}, {"member": "bare GaN(10-10), at 3.0 per nm²", "note": "Back bonds broken in the cell, besides those of the atoms that were exchanged: 2. Added atoms that lie beneath a neighbour: 0. Atoms other than H, N, O, S and halogens that lie over 1.2 Å from the starting places that they best match: 2 Ga (up to 4.3 Å; 2 lifted by over 1.5 Å, and at most 2.3). New bonds among the surface's own atoms: 2 Ga–N.", "r²SCAN+rVV10": -3.88, "RPBE": -2.74, "rev-vdW-DF2": -3.49, "HSE06": -3.38}], "agreement": {"margin": 0.03, "all methods": {"on_each_member's_sign": {"agree": 2, "disagree": 0}, "on_each_pair's_order": {"agree": 1, "disagree": 0}}, "RPBE against r²SCAN+rVV10": {"on_each_member's_sign": {"agree": 2, "disagree": 0}, "on_each_pair's_order": {"agree": 1, "disagree": 0}, "mean_difference": 1.22, "mean_absolute_difference_as_percent_of_the_mean_size": 29.6, "mean_absolute_difference_in_changes_between_members_as_percent_of_their_mean_size": 34.0}, "rev-vdW-DF2 against r²SCAN+rVV10": {"on_each_member's_sign": {"agree": 2, "disagree": 0}, "on_each_pair's_order": {"agree": 1, "disagree": 0}, "mean_difference": 0.38, "mean_absolute_difference_as_percent_of_the_mean_size": 9.2, "mean_absolute_difference_in_changes_between_members_as_percent_of_their_mean_size": 4.3}, "HSE06 against r²SCAN+rVV10": {"on_each_member's_sign": {"agree": 2, "disagree": 0}, "on_each_pair's_order": {"agree": 1, "disagree": 0}, "mean_difference": 0.545, "mean_absolute_difference_as_percent_of_the_mean_size": 13.2, "mean_absolute_difference_in_changes_between_members_as_percent_of_their_mean_size": 19.1}}}, {"quantity": "the rise of the vacuum level over the slab's inside, in eV", "methods_and_checks": ["r²SCAN+rVV10, on the lowest structures that a search on learned potentials and DFT's relaxations found. A mean or a change counts from the starting surface. RPBE, rev-vdW-DF2 and HSE06 are single points on the r²SCAN+rVV10 structures and lattice, and of those only rev-vdW-DF2 has dispersion. The cell keeps the untreated lattice, so a modified layer can be strained. Energies have no zero-point, thermal or spin–orbit terms, and none is a barrier. These values haven't been checked against measurements. A rebuilt layer's shift of levels depends on the structure that its search ended in, which all the methods share. In 76 such layers a second search moved it by a mean 22% (0.24 eV) in r²SCAN+rVV10, and by up to 2 eV, with a change of sign. It moved 78 plain overlayers' shifts by a mean 4%, and seven of those by 0.05 to 0.5 eV."], "members": [{"member": "bare AlN(10-10), at 3.2 per nm²", "r²SCAN+rVV10": 1.82, "RPBE": 1.79, "rev-vdW-DF2": 1.68, "HSE06": 1.96}, {"member": "bare GaN(10-10), at 3.0 per nm²", "r²SCAN+rVV10": 1.01, "RPBE": 1.05, "rev-vdW-DF2": 0.91, "HSE06": 1.17}], "agreement": {"margin": 0.03, "all methods": {"on_each_member's_sign": {"agree": 2, "disagree": 0}, "on_each_pair's_order": {"agree": 1, "disagree": 0}}, "RPBE against r²SCAN+rVV10": {"on_each_member's_sign": {"agree": 2, "disagree": 0}, "on_each_pair's_order": {"agree": 1, "disagree": 0}, "mean_difference": 0.005, "mean_absolute_difference_as_percent_of_the_mean_size": 2.5, "mean_absolute_difference_in_changes_between_members_as_percent_of_their_mean_size": 8.6}, "rev-vdW-DF2 against r²SCAN+rVV10": {"on_each_member's_sign": {"agree": 2, "disagree": 0}, "on_each_pair's_order": {"agree": 1, "disagree": 0}, "mean_difference": -0.12, "mean_absolute_difference_as_percent_of_the_mean_size": 8.5, "mean_absolute_difference_in_changes_between_members_as_percent_of_their_mean_size": 4.9}, "HSE06 against r²SCAN+rVV10": {"on_each_member's_sign": {"agree": 2, "disagree": 0}, "on_each_pair's_order": {"agree": 1, "disagree": 0}, "mean_difference": 0.15, "mean_absolute_difference_as_percent_of_the_mean_size": 10.6, "mean_absolute_difference_in_changes_between_members_as_percent_of_their_mean_size": 2.5}}}]}